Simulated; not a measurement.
{"formula": "Ba4NiZn3", "space_group": "Pmm2", "property": "Bader charges", "method": {"name": "r²SCAN, with Bader's analysis of the density", "program": "our DFT code", "known_error": "In our tests on over 100 crystals, our DFT code's and VASP's mean charges of an element differed by 0.01 e in the median, and by about 0.3 e at most, in perchlorates, where our DFT code's match a calculation with all the electrons."}, "notes": ["Sites are numbered by element in the order of the structure's list, and are given only where an element's atoms differ by 0.05 e or more.", "A Bader charge is not an oxidation state: in a salt it's usually smaller, and in an alloy it also counts how the atoms share the space.", "Our own script averages the atoms' charges, and gives any maximum of the density on a bond between two like atoms of a non-metal or metalloid to those atoms.", "Electrons between the atoms, as in an electride, count as an atom's unless the density has a maximum there."], "caution": "The crystal's structure or ground state is in some doubt; see the notes after the results.", "structure": {"cell": {"a": 4.545, "b": 4.615, "c": 13.536}, "sites": [["Ba", "1a", 0, 0, 0], ["Ba", "1b", 0, 0.5, 0.4893], ["Ba", "1c", 0.5, 0, 0.7145], ["Ba", "1d", 0.5, 0.5, 0.2332], ["Ni", "1a", 0, 0, 0.3391], ["Zn", "1b", 0, 0.5, 0.8098], ["Zn", "1c", 0.5, 0, 0.4073], ["Zn", "1d", 0.5, 0.5, 0.9056]], "relaxed_in": "r²SCAN", "starting_structure": "a guess, made by putting other elements into a known structure and scaling its cell"}, "values": {"mean_charges_e": {"Ba": 0.98, "Ni": -1.14, "Zn": -0.92}, "charges_of_unlike_sites_e": {"Ba1": 0.99, "Ba2": 0.94, "Ba3": 1.0, "Ba4": 0.98, "Zn1": -0.98, "Zn2": -0.79, "Zn3": -1.0}, "mean_basin_volumes_Å3": {"Ba": 37.2, "Ni": 32.6, "Zn": 34.1}}, "ground_state": {"method": "r²SCAN", "program": "our DFT code", "energy_above_hull_meV_per_atom": 74, "magnetic_order": "none"}, "notes_on_the_results": {"notes": ["The remaining notes are on the crystal's structure and ground state.", "The crystal's relaxation moved far from the starting structure."]}, "run_times": {"this_property": ["Our DFT code, r²SCAN single point with Bader charges (8 atoms, 324 k-points): 62 s on 4 vCPUs (AMD EPYC)."]}}